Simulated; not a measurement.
{"formula": "K2AgPS4", "space_group": "P-1", "property": "orbital make-up of the electronic states", "method": {"name": "r²SCAN+rVV10, with Löwdin's projections of the states", "program": "our DFT code", "known_error": "In our tests on 61 crystals, our DFT code and VASP agreed within 0.05 eV on a centre and 1 point on a share nine times in ten, but another choice of orbitals often changes a share by 10 to 60% of itself, and typically moves a centre by 0.1 eV, or by 0.3 for an early metal's d and 0.7 for a metal's p."}, "notes": ["Our DFT code projects the states on free atoms' orbitals, made orthogonal by Löwdin's method, and our own script averages over energy, so counts and shares are approximate.", "A shell's centre is the mean energy of the middle 80% of its filled states, over all its element's atoms, and its marks are the means around their 10% and 90% points. Its count includes its share of the bonds, so a formally empty shell has one too.", "Energies are from the valence-band top, and states are counted down to −12 eV, or −17 for K 3p, P 3p and S 3p. A shell may have gaps between its marks, so its centre is a mean and needn't be a level. Weight in a distant band can pull a mark far out, and the centre too.", "The shares of the highest filled and the lowest empty state are means over any states that are degenerate with them. Those within 0.3 eV can differ, since a flatter band nearby can outweigh that state.", "The remaining notes are on the crystal's structure and ground state.", "r²SCAN+rVV10 puts Cu's and Ag's filled d levels too high, so such a compound's gap is typically 0.6 to 1.1 eV too narrow, and can close."], "caution": "Some of these results are doubtful; see the notes after them.", "values": {"filled_shells": {"K 3p": {"electrons_per_atom": 6.0, "centre_eV": -13.31, "lower_mark_eV": -13.5, "upper_mark_eV": -12.9}, "Ag 4d": {"electrons_per_atom": 9.8, "centre_eV": -3.0, "lower_mark_eV": -4.1, "upper_mark_eV": -1.2}, "P 3p": {"electrons_per_atom": 2.8, "centre_eV": null, "lower_mark_eV": null, "upper_mark_eV": -4.1}, "S 3p": {"electrons_per_atom": 4.8, "centre_eV": -2.38, "lower_mark_eV": -5.8, "upper_mark_eV": -0.5}}, "shares_within_0.3_eV_of_the_valence_band_top_percent": {"S 3p": 80, "Ag 4d": 17, "the rest": 3}, "shares_within_0.3_eV_of_the_conduction_band_bottom_percent": {"S 3p": 43, "P 3p": 5, "Ag 4d": 1, "the rest": 51}, "shares_of_the_highest_filled_state_percent": {"S 3p": 82, "Ag 4d": 15, "the rest": 2}, "shares_of_the_lowest_empty_state_percent": {"S 3p": 42, "P 3p": 8, "Ag 4d": 1, "the rest": 49}}, "structure": {"cell": {"a": 6.52, "b": 6.721, "c": 10.601, "alpha": 95.51, "beta": 106.7, "gamma": 112.8}, "sites": [["K", "2i", 0.0606, 0.0294, 0.3054], ["K", "2i", 0.3578, 0.7266, 0.1034], ["Ag", "2i", 0.2921, 0.6024, 0.4113], ["P", "2i", 0.3658, 0.6476, 0.7402], ["S", "2i", 0.0676, 0.5703, 0.7937], ["S", "2i", 0.3276, 0.36, 0.6266], ["S", "2i", 0.3373, 0.2208, 0.0908], ["S", "2i", 0.3851, 0.8781, 0.6244]], "relaxed_in": "r²SCAN+rVV10", "starting_structure": "a guess, made by putting other elements into another crystal's structure, and relaxing or resizing it with learned potentials"}, "ground_state": {"method": "r²SCAN+rVV10", "program": "our DFT code", "energy_above_hull_meV_per_atom": 9, "magnetic_order": "none"}, "notes_on_the_results": {"notes": ["Part of P 3p lies far down, among the s bands, which pull its lower mark down to −13.0 eV, and can pull its centre too, which comes out at −7.74 eV, so neither is given as a value.", "The highest energy at which K 3p holds most of the states is −13.11 eV, and the next band begins 0.20 eV above that.", "The rest of the states lies in shells that aren't named, such as most elements' outer s, or in no orbital, as between the atoms. At the conduction-band bottom it is so large that the named shells are a poor description. Most metals' empty p shells aren't projected on, so their neighbours' counts and shares take in part of that weight."]}, "run_times": {"this_property": ["Our DFT code, r²SCAN+rVV10 single point with density of states (16 atoms, 60 k-points, 540-point k-mesh for the density of states): 74 s on 16 vCPUs (Intel Xeon)."]}}